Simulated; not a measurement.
{"formula": "LiSiSe2", "space_group": "P-1", "property": "orbital make-up of the electronic states", "method": {"name": "r²SCAN, with Löwdin's projections of the states", "program": "our DFT code", "known_error": "In our tests on 61 crystals, our DFT code and VASP agreed within 0.05 eV on a centre and 1 point on a share nine times in ten, but another choice of orbitals often changes a share by 10 to 60% of itself, and typically moves a centre by 0.1 eV, or by 0.3 for an early metal's d and 0.7 for a metal's p."}, "notes": ["Our DFT code projects the states on free atoms' orbitals, made orthogonal by Löwdin's method, and our own script averages over energy, so counts and shares are approximate.", "A shell's centre is the mean energy of the middle 80% of its filled states, over all its element's atoms, and its marks are the means around their 10% and 90% points. Its count includes its share of the bonds, so a formally empty shell has one too.", "Energies are from the valence-band top, and states are counted down to −17 eV. A shell may have gaps between its marks, so its centre is a mean and needn't be a level. Weight in a distant band can pull a mark far out, and the centre too.", "The shares of the highest filled and the lowest empty state are means over any states that are degenerate with them. Those within 0.3 eV can differ, since a flatter band nearby can outweigh that state.", "The rest of the states lies in shells that aren't named, such as most elements' outer s, or in no orbital, as between the atoms. Most metals' empty p shells aren't projected on, so their neighbours' counts and shares take in part of that weight.", "These states are calculated without spin–orbit coupling, which would split Se 4p.", "The remaining notes are on the crystal's structure and ground state.", "The gap in r²SCAN is typically 20 to 30% too narrow, by our tests."], "structure": {"cell": {"a": 6.81, "b": 8.583, "c": 10.509, "alpha": 73.78, "beta": 76.37, "gamma": 69.48}, "sites": [["Li", "1a", 0, 0, 0], ["Li", "1f", 0.5, 0, 0.5], ["Li", "2i", 0.0098, 0.3522, 0.6884], ["Li", "2i", 0.47, 0.3164, 0.175], ["Si", "2i", 0.037, 0.032, 0.2953], ["Si", "2i", 0.0492, 0.7457, 0.5984], ["Si", "2i", 0.0654, 0.6142, 0.9465], ["Se", "2i", 0.2248, 0.3251, 0.4199], ["Se", "2i", 0.2307, 0.1468, 0.0986], ["Se", "2i", 0.2383, 0.015, 0.7477], ["Se", "2i", 0.2554, 0.6595, 0.0692], ["Se", "2i", 0.2637, 0.5351, 0.7454], ["Se", "2i", 0.2815, 0.7928, 0.3996]], "relaxed_in": "r²SCAN", "starting_structure": "a guess, made by putting other elements into another crystal's structure, and relaxing or resizing it with learned potentials"}, "values": {"filled_shells": {"Si 3p": {"electrons_per_atom": 2.4, "centre_eV": null, "lower_mark_eV": null, "upper_mark_eV": -1.8}, "Se 4p": {"electrons_per_atom": 4.7, "centre_eV": -2.32, "lower_mark_eV": -5.3, "upper_mark_eV": -0.5}}, "shares_within_0.3_eV_of_the_valence_band_top_percent": {"Se 4p": 93, "Si 3p": 3, "the rest": 4}, "shares_within_0.3_eV_of_the_conduction_band_bottom_percent": {"Si 3p": 46, "Se 4p": 23, "the rest": 31}, "shares_of_the_highest_filled_state_percent": {"Se 4p": 94, "Si 3p": 2, "the rest": 4}, "shares_of_the_lowest_empty_state_percent": {"Si 3p": 53, "Se 4p": 18, "the rest": 28}}, "ground_state": {"method": "r²SCAN", "program": "our DFT code", "energy_above_hull_meV_per_atom": 0, "magnetic_order": "none"}, "notes_on_the_results": {"notes": ["Part of Si 3p lies far down, among the s bands, which pull its lower mark down to −13.0 eV, and can pull its centre too, which comes out at −5.25 eV, so neither is given as a value."]}, "run_times": {"this_property": ["Our DFT code, r²SCAN single point with density of states (24 atoms, 48 k-points, 378-point k-mesh for the density of states): 1.7 min on 16 vCPUs (Intel Xeon)."]}}